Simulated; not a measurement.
{"what": "the In 3d XPS line, atom by atom", "series": ["the In 3d line in this stack, by the atom's bonds and depth, with typical atoms of the commonest and the most unlike bondings"], "stack": "amorphous Al₂O₃ on amorphous InGaZn₄O₇", "model": "The clean cell has 273 atoms and is 11.0 × 11.0 Å in the plane. It repeats 14 Å of amorphous InGaZn₄O₇ and 11 Å of amorphous Al₂O₃, with no vacuum. The periodic stack has 14 Å of amorphous InGaZn₄O₇ and 11 Å of amorphous Al₂O₃, with two abrupt interfaces and no hydrogen. Both glasses were melted and quenched together, with walls to keep their cations from mixing, on the learned potential NEP89, and then annealed on the learned potential PET-MAD, while a restraint kept the layers from polarising along the normal. This one was chosen from 10 that r²SCAN relaxed, by their energies, gaps, built-in fields and odd coordinations. r²SCAN aged it by keeping whichever of 490 local disturbances lowered it, and relaxed its atoms and its period at a fixed area. The disorder of so small a cell leaves a built-in field of about 0.6 V/nm in the amorphous Al₂O₃, in r²SCAN. It is one model of many possible local structures.", "method": "XPS binding energies by ΔSCF in VASP 6.6.1, with plane waves to 420 eV and PAW potentials, in the screened hybrid HSE06, the meta-GGA r²SCAN and the GGA PBEsol, each self-consistent. A binding energy is the total energy with one core electron taken from one atom, less the ground state's, with the atoms held. The valence electrons relax about the hole. The hole is spherical and has no spin, and the other core electrons are frozen, so there are no multiplets, spin–orbit splittings, satellites or widths. The structures were relaxed beforehand in our DFT code's HSE06. The runs have the one k-point (¼, ¼, ¼). The electron leaves the cell, and the hole's periodic images are removed by this study's own solution of Komsa and Pasquarello's model, with the layers' calculated optical permittivities. That leaves a lone hole at its nearest interface, with the thick layer on each side going on for ever, and with any layer of under 8.5 Å between them as it is. No layer has free carriers. The PAW files are Al_GW, Ga_d, In_d, O and Zn. VASP's warning from BRMIX comes once, as a charged cell's run starts from neutral atoms' densities, and is harmless there. Where mixing didn't settle, a run went on by direct minimisation, and any error from FEXCP is that first try's.", "known_errors": "Against measurements, this study's HSE06 values (r²SCAN's at metals) were off on average by 0.32 eV (28.4%) in 55 shifts of atoms at interfaces or defects (with the right sign in 50 of the 51 of 0.3 eV or more), 0.33 eV (12.1%) in 16 shifts between layers (with the right sign in 16 of the 16 of 0.3 eV or more) and 0.42 eV (42% of a typical shift of 1 eV) in 38 lines counted from another element's or from a metal's Fermi level. Our marks are 25% with nine right signs in ten for each of the first two groups, and 0.5 eV for the third. By those, the first misses. Without GeO₂'s values, whose miss led us to change Ge's PAW file, the first group was 0.29 eV (26.6%) off, and the first misses. 49 more measured values have no calculated one. A measured peak's assignment to a bonding is itself often inferred, and some were measured on another shell, as Ga's and Ge's 3d. Of the shifts in the first two groups, In's 2 were 0.20 eV (41%) off, too small. As a test of the frozen core, HSE06's shifts between gas molecules were set against all-electron ΔSCF in PySCF: In 3d was, in one shift, within 0.01 eV (1%). In r²SCAN, a cell of twice the area moved six shifts in three clean stacks by up to 0.04 eV (4% of a shift of 1 eV), and a 4 × 4 mesh of k-points by up to 0.01. A shift between two layers includes this model's interface dipole. Its error can only be judged from the band offsets, which have the functional's own error too.", "conventions": "A shift is positive where the binding energy is higher, and counts from a layer's mean line in the clean stack: In 3d from that of the amorphous InGaZn₄O₇. A mean line is that of the layer's regular inner atoms, with their mean initial state and the mean screening of up to three of them. A shift's initial-state part is that of the core's Kohn–Sham level in the ground state, and its final-state part is the rest, which comes from how the hole is screened. Where both layers have an element, each atom's shift counts from the layer in which it lies. No shift between the two layers is given, since this model's interface dipole is probably far from a real stack's. Each binding energy is calculated as a difference from the same line in a gas. A shift uses no measured value. The valence edge of amorphous InGaZn₄O₇ is its bulk's, at the layer's middle in the clean stack, in each functional's own bands, and a crystal's includes spin–orbit coupling. Its distance from this cell's last filled level is our DFT code's, with r²SCAN's for PBEsol. A measurement from the Fermi level is higher by that level's height over the edge. An IAO charge is an atom's charge in our DFT code's intrinsic atomic orbitals, in HSE06, without the hole. Atoms keep their numbers in the clean stack. A depth counts from the plane that divides two layers, which an interface's own atoms can lie on either side of. Interface 1 is amorphous InGaZn₄O₇ under amorphous Al₂O₃. Interface 2 is amorphous InGaZn₄O₇ over amorphous Al₂O₃.", "mean_lines": [{"line": "In 3d", "layer": "amorphous InGaZn₄O₇", "inner_atoms": 8, "of_which_a_hole_counts_in_the_mean": 3, "shift_eV": "the zero", "In 3d binding energy from the valence edge of amorphous InGaZn₄O₇, less that of gaseous InCl₃ from the vacuum, eV": {"HSE06": -10.81, "r²SCAN": -10.08, "PBEsol": -9.91}, "standard_deviation_of_their_initial_state_shifts_in_PBEsol_eV": 0.33, "slope_of_the_layer's_initial_state_shifts_along_z_in_PBEsol_eV_per_nm": -0.35, "part of the line that is screening by the other layers, in the continuum model, eV": 0.03}], "atoms_with_a_hole": [{"atom": "In14", "place": "5.0 Å into the amorphous InGaZn₄O₇ from interface 1", "bonds_angstrom": {"O138": 2.049, "O219": 2.066, "O128": 2.073, "O90": 2.175}, "iao_charge": 1.1, "In 3d shift, eV": {"HSE06": 0.19, "r²SCAN": 0.19, "PBEsol": 0.19}, "parts_of_PBEsol's_shift_eV": {"initial_state": 0.17, "final_state": 0.02}}, {"atom": "In22", "place": "3.4 Å into the amorphous InGaZn₄O₇ from interface 1", "bonds_angstrom": {"O91": 2.108, "O122": 2.135, "O197": 2.138, "O111": 2.138, "O202": 2.197, "O96": 2.279}, "iao_charge": 1.14, "In 3d shift, eV": {"HSE06": -0.74, "r²SCAN": -0.67, "PBEsol": -0.59}, "parts_of_PBEsol's_shift_eV": {"initial_state": -0.71, "final_state": 0.12}}, {"atom": "In20", "place": "0.7 Å into the amorphous InGaZn₄O₇ from interface 2", "bonds_angstrom": {"O109": 2.134, "O226": 2.215, "O240": 2.227, "O135": 2.227, "O139": 2.303, "O120": 2.324}, "iao_charge": 1.25, "In 3d shift, eV": {"HSE06": 0.41, "r²SCAN": 0.43, "PBEsol": 0.36}, "parts_of_PBEsol's_shift_eV": {"initial_state": 0.27, "final_state": 0.09}}, {"atom": "In21", "place": "3.6 Å into the amorphous InGaZn₄O₇ from interface 2", "bonds_angstrom": {"O139": 2.09, "O120": 2.136, "O131": 2.141, "O224": 2.18, "O108": 2.269, "O67": 2.485}, "iao_charge": 1.13, "In 3d shift, eV": {"HSE06": 0.05, "r²SCAN": 0.06, "PBEsol": 0.04}, "parts_of_PBEsol's_shift_eV": {"initial_state": 0.01, "final_state": 0.03}}, {"atom": "In16", "place": "4.6 Å into the amorphous InGaZn₄O₇ from interface 2", "bonds_angstrom": {"O86": 2.037, "O83": 2.069, "O99": 2.191, "O97": 2.201, "O271": 2.499}, "iao_charge": 1.14, "In 3d shift, eV": {"HSE06": 0.46, "r²SCAN": 0.42, "PBEsol": 0.37}, "parts_of_PBEsol's_shift_eV": {"initial_state": 0.38, "final_state": -0.01}}, {"atom": "In13", "place": "6.2 Å into the amorphous InGaZn₄O₇ from interface 2", "bonds_angstrom": {"O98": 2.13, "O271": 2.142, "O112": 2.179, "O76": 2.228, "O86": 2.299, "O131": 2.311}, "iao_charge": 1.06, "In 3d shift, eV": {"HSE06": -0.3, "r²SCAN": -0.26, "PBEsol": -0.24}, "parts_of_PBEsol's_shift_eV": {"initial_state": -0.25, "final_state": 0.01}}, {"atom": "In12", "place": "6.6 Å into the amorphous InGaZn₄O₇ from interface 2", "bonds_angstrom": {"O253": 2.035, "O200": 2.108, "O105": 2.121, "O79": 2.142, "O108": 2.395}, "iao_charge": 1.08, "In 3d shift, eV": {"HSE06": 0.07, "r²SCAN": 0.08, "PBEsol": 0.06}, "parts_of_PBEsol's_shift_eV": {"initial_state": 0.07, "final_state": -0.01}}], "agreement_of_the_functionals_on_those_shifts": {"margin": 0.1, "all methods": {"on_each_atom's_sign": {"agree": 5, "disagree": 0, "too_close_to_tell": 2}, "on_each_pair's_order": {"agree": 19, "disagree": 0, "too_close_to_tell": 2}}, "r²SCAN against HSE06": {"on_each_atom's_sign": {"agree": 5, "disagree": 0, "too_close_to_tell": 2}, "on_each_pair's_order": {"agree": 19, "disagree": 0, "too_close_to_tell": 2}, "mean_difference": 0.0157, "mean_absolute_difference_as_percent_of_the_mean_size": 8.6, "mean_absolute_difference_in_changes_between_atoms_as_percent_of_their_mean_size": 8.1}, "PBEsol against HSE06": {"on_each_atom's_sign": {"agree": 5, "disagree": 0, "too_close_to_tell": 2}, "on_each_pair's_order": {"agree": 19, "disagree": 0, "too_close_to_tell": 2}, "mean_difference": 0.00714, "mean_absolute_difference_as_percent_of_the_mean_size": 16.7, "mean_absolute_difference_in_changes_between_atoms_as_percent_of_their_mean_size": 18.4}}, "PBEsol's initial-state shifts of all the In atoms, with no hole": [{"layer": "amorphous InGaZn₄O₇", "bonded_to": "four O", "atoms": 1, "mean_eV": 0.17}, {"layer": "amorphous InGaZn₄O₇", "bonded_to": "five O", "atoms": 4, "mean_eV": 0.2, "range_eV": [-0.04, 0.38]}, {"layer": "amorphous InGaZn₄O₇", "bonded_to": "six O", "atoms": 6, "mean_eV": -0.16, "range_eV": [-0.71, 0.27]}], "median minutes for one hole on 32 CPUs, with each functional starting from the last one's orbitals": {"PBEsol": 6.7, "r²SCAN": 5.1, "HSE06": 48.2}, "run_times": ["single points of the ground state in VASP, in PBEsol, then r²SCAN, then HSE06 (273 atoms): 5,150 s on 32 vCPUs (AMD EPYC).", "single points with a core hole in VASP, in PBEsol, then r²SCAN, then HSE06, 7 runs (273 atoms): 3,046 to 5,823 s each on 32 vCPUs (AMD EPYC, Intel Xeon)."]}